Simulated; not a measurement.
{"formula": "Sr2GeSb2", "space_group": "P2_1/c", "property": "band gap", "method": {"name": "HSE06, without phonons or spin–orbit coupling, but for the values that name the coupling", "program": "dft", "known_error": "In our tests on 27 semiconductors to which it gave under 1 eV, HSE06 missed the measured gap by 0.2 eV on average."}, "notes": ["HSE06's band edges were sought on its k-mesh, at points where the ground state's bands lie at or near their edges, and where its own levels pointed to a narrower gap. So a place that symmetry doesn't fix is usually taken from those bands, and is only rough.", "The change that spin–orbit coupling makes to the gap is from HSE06 made self-consistent with it.", "In our tests on 16 gaps under 4 eV, HSE06 with the coupling was 0.2 eV narrower than measured on average, and it can be 1 eV narrower in an ionic crystal.", "Coordinates of k are in the reciprocal axes of the conventional cell."], "values": {"band_gap_eV": 0.68, "gap_type": "indirect", "valence_top_at": "Γ", "conduction_bottom_at": "near k = (0.21, 0, 0.4)", "least_direct_gap_eV": 1.13, "least_direct_gap_at": "Γ", "band_gap_with_spin_orbit_eV": 0.61, "least_direct_gap_with_spin_orbit_eV": 1.05}, "structure": {"cell": {"a": 8.881, "b": 9.68, "c": 7.779, "beta": 105.75}, "sites": [["Sr", "4e", -0.0115, 0.1348, 0.2439], ["Sr", "4e", 0.4838, 0.6622, 0.1116], ["Ge", "4e", 0.3661, 0.0411, 0.9813], ["Sb", "4e", 0.2356, 0.6045, 0.6838], ["Sb", "4e", 0.243, 0.1142, 0.6519]], "relaxed_in": "r²SCAN+rVV10", "starting_structure": "a guess, made by putting other elements into a known structure and scaling its cell"}, "ground_state": {"method": "r²SCAN+rVV10", "program": "dft", "energy_above_hull_meV_per_atom": 36, "band_gap_eV": 0.48, "band_gap_with_spin_orbit_eV": 0.42, "magnetic_order": "none"}, "run_times": {"this_property": ["HSE06 single point with band energies (20 atoms, 24 k-points, bands at 6 k-points): 35 s on 32 vCPUs (AMD EPYC).", "HSE06 single point with band energies (20 atoms, 6 k-points, bands at 1 k-point): 15 s on 16 vCPUs (AMD EPYC).", "HSE06+SOC single point with band energies (20 atoms, 6 k-points, bands at 1 k-point): 74 s on 32 vCPUs (AMD EPYC).", "Together these used 62 vCPU-minutes."]}}